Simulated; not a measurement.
{"solid": "ScF3", "about": "A crystal that was tested as a rival to conductors in their atomic layer deposition. It may be unstable, or no solid at these temperatures. It was relaxed from 3 structures of databases, of which the lowest goes on, with no shaking. No other forms were searched, so this needn't be the lowest or the usual one.", "method": "Plane-wave PAW DFT, with no Hubbard U or spin–orbit coupling. rev-vdW-DF2 made the structures, and the other functionals are single points on those. Each energy had a search for lower electronic states, and is extrapolated to no smearing. optB88-vdW is close kin to rev-vdW-DF2, so their agreement shows little, and RPBE has no dispersion, which leaves layered and molecular crystals strained or unbound. Every functional's thermal terms come from rev-vdW-DF2's harmonic phonons (by phonopy), at a fixed volume, with no electronic, magnetic or configurational entropy. Melting, sublimation and other changes of phase are ignored.", "lab_check": "This sort of solid hasn't been checked against measurements here.", "formation_in_eV_an_atom": {"from": "solid Sc and F₂ as an ideal gas at 1 bar", "static_energy": {"rev-vdW-DF2": -4.064, "r²SCAN+rVV10": -4.286, "optB88-vdW": -4.151, "RPBE": -3.865}, "agreement_on_that": "The methods agree on the sign, and range over 0.42 eV an atom, or 10% of their mean.", "enthalpy_at_298_K": {"rev-vdW-DF2": -4.05, "r²SCAN+rVV10": -4.273, "optB88-vdW": -4.137, "RPBE": -3.851}, "free_energy_at_200_°C": {"rev-vdW-DF2": -3.764, "r²SCAN+rVV10": -3.986, "optB88-vdW": -3.851, "RPBE": -3.565}, "free_energy_at_300_°C": {"rev-vdW-DF2": -3.705, "r²SCAN+rVV10": -3.928, "optB88-vdW": -3.792, "RPBE": -3.506}, "free_energy_at_400_°C": {"rev-vdW-DF2": -3.648, "r²SCAN+rVV10": -3.87, "optB88-vdW": -3.735, "RPBE": -3.449}}, "in_rev-vdW-DF2": {"space_group": "R-3c (167)", "volume_in_Å³_an_atom": 15.52, "shortest_distances_in_Å": {"F–F": 2.86, "F–Sc": 2.024}, "structure": {"cell": {"a_Å": 5.67, "b_Å": 5.67, "c_Å": 5.67, "alpha": 58.395, "beta": 58.395, "gamma": 58.395}, "fractional_positions": "Sc 0.0000 0.0000 0.0000; Sc 0.5000 0.5000 0.5000; F 0.1741 0.7500 0.3259; F 0.7500 0.3259 0.1741; F 0.3259 0.1741 0.7500; F 0.8259 0.2500 0.6741; F 0.2500 0.6741 0.8259; F 0.6741 0.8259 0.2500"}, "other_forms": [{"space_group": "Pm-3m (221)", "higher_by_eV_an_atom": 0.002}, {"space_group": "Pm-3m (221)", "higher_by_eV_an_atom": 0.002}], "phonons": {"atoms_in_the_supercell": 48, "highest_in_cm⁻¹_with_no_LO–TO_splitting": 646, "zero_point_energy_in_eV_an_atom": 0.05, "entropy_at_298_K_in_J/K_a_mole_of_formula_units": 102.0}}, "Kohn–Sham_gap_in_eV_on_the_k-mesh,_which_can_miss_the_band_edges_or_a_crossing": {"rev-vdW-DF2": 6.41, "r²SCAN+rVV10": 7.13, "optB88-vdW": 6.42, "RPBE": 6.48}, "doubts": ["Some of these results are doubtful; see the notes after them."], "notes_on_the_results": {"doubts": ["1.3% of its modes are imaginary, down to 91i cm⁻¹, so either this structure would distort or the supercell or its k-mesh is too small. They count as 50 cm⁻¹, which makes its entropy doubtful.", "r²SCAN+rVV10's value counts from a magnetic state of Sc, which has no moment in rev-vdW-DF2."]}, "run_times": ["rev-vdW-DF2 relaxation of a crystal, 3 runs (4 to 8 atoms): 5 to 8 s each on 16 vCPUs (AMD EPYC).", "rev-vdW-DF2 single point, with a search for lower electronic states, 3 runs (4 to 8 atoms): 5 to 6 s each on 16 vCPUs (AMD EPYC).", "r²SCAN+rVV10 single point, with a search for lower electronic states (8 atoms): 9 s on 16 vCPUs (AMD EPYC).", "optB88-vdW single point, with a search for lower electronic states (8 atoms): 5 s on 16 vCPUs (AMD EPYC).", "RPBE single point, with a search for lower electronic states (8 atoms): 6 s on 16 vCPUs (AMD EPYC).", "rev-vdW-DF2 forces for phonopy's finite displacements, in the DFT code (48 atoms): 75 s on 16 vCPUs (AMD EPYC)."]}